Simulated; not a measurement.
{"film": "amorphous In–Ga–Zn oxide (In:Ga:Zn = 2:3:1)", "defect": "an oxygen vacancy", "series": "Oxygen vacancies in amorphous In–Ga–Zn oxide (In:Ga:Zn = 2:3:1), from site to site", "method": "Plane-wave PAW DFT in our DFT code, at the one k-point (¼, ¼, ¼) and at the film's own fixed lattice. r²SCAN found the structures, with the middle of a smooth cutoff at 330 eV in the searches and then at 540 eV. HSE06, DD-PBE0 and HISS are single points at those structures, at 510 eV. DD-PBE0 has 1/ε∞ = 0.282 of exact exchange, by the film's calculated ε∞, and HISS is a double range-separated hybrid. An even number of electrons was relaxed without spin, and then tested for a lower magnetic state in r²SCAN, but in the hybrids only at saddles with a narrow gap. \"HSE06, relaxed\" is no single point, but has each structure converged again in HSE06. At each charge DFT relaxed starting structures about the site, and for a full shell that stayed there a learned potential proposed more. The lowest form at the site was taken, which needn't be the lowest in the cell. Where hops were searched, it then settled, step by step, into any lower minimum that it reaches with its electrons kept, either over less than 0.2 eV or, if that minimum is no hop away, by a way no higher than its lowest hop. Values are for the settled form unless they say otherwise. A vacancy lies at that O site of the perfect film which is left over when all O are matched to those by the least movement, so it can move while trapped electrons stay on some of the same metals. An ionised one often settles at another site, and its main level then includes that move. Annealing, which wasn't done, would let an ionised one find lower sites and the glass close up further about it, and so raise its levels. A hop moves an O or H by over 1.5 Å to another site, or changes what an H is bonded to. It keeps any trapped electrons at every minimum and saddle on its way, and in r²SCAN has a barrier back of at least 0.15 eV. Its barrier is r²SCAN's highest saddle over the start, with no zero-point energy or correction for images. Where it has several, those within 0.1 eV of that one were tested too, and some lower ones, as where its prefactor is large. Its rate adds the waiting time over any of them that lengthens the wait by a quarter or more in some method. An untested one may still be the slowest. A rate is along that one way, and counts no time in any minimum but the start. A hop's end may fall further. A single hop may be undone, so these aren't the activation energies of diffusion. Climbing-image nudged elastic bands (NEBs) ran towards the likeliest neighbouring minima. A saddle was sought at each hump, and any that converged was relaxed down both sides, until saddles, or NEBs with no hump, joined the two ends, or a few rounds had run. The lowest hops found are given, with each sort of end in turn. Rates are from harmonic transition-state theory with quantum modes and no thermal expansion, times Skodje and Truhlar's tunnelling factor for a parabolic barrier. A prefactor is one saddle's rate divided by exp(−barrier/kT), so it includes the zero-point energy, which the barrier leaves out. Every method's rate has r²SCAN's prefactor, in which any other mode within 15 cm⁻¹ of zero counts as 15. The modes are the whole cell's, at the lower cutoff. Structures and charges are r²SCAN's. In, Ga and Zn count as bonded to O within 2.65, 2.35 and 2.5 Å, and to H within 2.45, 2.2 and 2.25. A bond to O is broken or made if it passes that by 0.15 Å on both sides. Coordinates are in Å from the O, the vacant site, the H or the middle of two H.", "film's_making": "The film is modelled by 8 cubic, periodic and stoichiometric cells of 174 atoms, with no surface and no hydrogen of their own. A learned potential cooled each from a melt, at 10 K/ps from 1,900 to 700 K, at no pressure. r²SCAN relaxed the cells to zero pressure, though a cube keeps a shear stress of about 1 GPa, and aged them: it put a vacancy (neutral, and +2) or a proton at each O, or a hydride beside each metal atom, relaxed, undid that and relaxed again, and kept any form that was over 0.04 eV lower with no O–O or metal–metal bond. A wider search can still find lower ones. A sputtered or ALD film isn't made so, and its structure may differ.", "known_errors": "At 34 sites r²SCAN's search was repeated with twice the effort and another seed. Of their 50 lowest barriers, 37 stayed within 0.05 eV. The rest moved by a median of 24%, and three several-fold, mostly as the defect began in another form. At the full cutoff and with opposite finite differences, 12 hops' r²SCAN prefactors moved by 0.08 of a decade (root mean square; 20%), but the harmonic approximation itself wasn't tested. Converged again in cells eight times as large, in r²SCAN at the lower cutoff, 61 barriers moved by 0.10 eV (root mean square; 12% of their mean), and most where the defect rearranges the film widely. Nine more had saddles whose filled level lay over r²SCAN's conduction edge or within 0.3 eV of it, and at least four of those ionised. Even with their electrons kept at the defect, the nine fell by 25% on average (17% in HSE06 at those structures), and two by over 75%. At the same structures, 31 r²SCAN barriers differed in VASP by 0.05 eV (root mean square; 6%). Against the RPA at the same structures, 36 barriers of defects with H were on average 12% lower in r²SCAN, and 7 to 8% in HSE06 and DD-PBE0, while HISS's scattered by 12%. For 24 of bare vacancies, the root mean square difference was 5% in HSE06 and DD-PBE0, 10% in r²SCAN and 14% in HISS. ", "lab_check": "We found no measured barrier or rate that is known to be this defect's, so these values are unchecked. Models of films' anneals and transistors' drift that were built on like calculations have missed their tests against measurements.", "cell": {"atoms": "In24 Ga36 Zn12 O102", "side_Å": 12.98, "film's_density_g/cm³": 5.81}, "site": "cell 7, site 124 (InGa2), an O that was chosen at random, apart from its cell's others", "charges": [{"charge": "+2", "start": {"vacant_O_site_in_the_perfect_film": {"its_metals_(and_how_many_O_each_has)": "Ga at 1.84 Å (4 O), Ga at 1.87 Å (5 O), In at 2.07 Å (5 O)", "Bader_charge_e": -1.32, "electron's_potential_energy_over_the_mean_at_O_eV": -0.47}}, "search": "13 relaxations at neighbouring places, 27 NEBs and 29 saddles", "hops": [{"hop": "the vacancy moves", "saddles_on_the_way": 2, "at_the_highest": "a rearrangement on the way", "film's_change": {"furthest_move": "O by 1.58 Å", "move_over_0.5_Å": "4 O, 2 Ga and 1 In", "bonds_broken": "2 In–O and 3 Ga–O", "bonds_made": "2 In–O and 1 Ga–O"}, "saddle": {"its_unstable_mode_moves_most": "O", "moving_O's_metals": "Ga at 1.78 Å (4 O), Ga at 1.79 Å (5 O)", "atoms_within_3.5_Å_of_the_moving_O_xyz": "O 0.00 0.00 0.00; Ga -1.05 0.50 1.35; Ga 0.87 -0.15 -1.56; O 2.58 -0.58 -0.88; O -0.24 2.11 1.93; O 0.74 -2.28 -1.70; O -2.83 0.58 1.01; O -0.97 -0.69 2.83; In 0.66 -2.07 2.24; O 1.92 1.64 -1.96; In 1.39 2.96 -0.23; O 2.10 -0.47 2.52; O 2.60 1.95 1.10; O 0.44 -0.30 -3.40", "imaginary_wavenumber_cm⁻¹": 78}, "end": {"metals_about_the_emptied_site": "InGa2Zn"}, "end_over_the_start_eV": {"r²SCAN": 0.18, "HSE06": 0.16, "DD-PBE0": 0.15, "HISS": 0.03, "HSE06, relaxed": 0.18}, "barrier_eV": {"r²SCAN": 0.35, "HSE06": 0.32, "DD-PBE0": 0.3, "HISS": 0.23, "HSE06, relaxed": 0.34}, "barrier's_range_across_methods": {"eV": 0.11, "percent_of_their_mean": 36}, "zero-point_change_eV": 0.01, "rates": {"100 °C": {"prefactor_THz": 3.9, "log10_of_the_rate_per_second": {"r²SCAN": 7.9, "HSE06": 8.2, "DD-PBE0": 8.5, "HISS": 9.4, "HSE06, relaxed": 7.9}, "range_in_decades": 1.5}, "250 °C": {"prefactor_THz": 4.6, "log10_of_the_rate_per_second": {"r²SCAN": 9.3, "HSE06": 9.6, "DD-PBE0": 9.7, "HISS": 10.4, "HSE06, relaxed": 9.3}, "range_in_decades": 1.1}, "400 °C": {"prefactor_THz": 4.9, "log10_of_the_rate_per_second": {"r²SCAN": 10.1, "HSE06": 10.3, "DD-PBE0": 10.4, "HISS": 11.0, "HSE06, relaxed": 10.1}, "range_in_decades": 0.8}}}, {"hop": "the vacancy moves", "saddles_on_the_way": 1, "film's_change": {"furthest_move": "O by 1.93 Å", "move_over_0.5_Å": "2 O, 2 Ga and 1 In", "bonds_broken": "3 Ga–O", "bonds_made": "2 In–O, 2 Ga–O and 2 Zn–O"}, "saddle": {"its_unstable_mode_moves_most": "Ga", "moving_O's_metals": "Ga at 1.81 Å (4 O), In at 2.04 Å (5 O)", "atoms_within_3.5_Å_of_the_moving_O_xyz": "O 0.00 0.00 0.00; Ga -0.22 1.30 -1.24; In 1.41 -1.47 -0.16; O -2.04 1.31 -1.49; O -0.01 -2.87 0.53; O 2.91 0.30 0.13; Ga -2.25 -0.20 1.88; O 0.54 2.87 -0.46; In 2.30 2.24 0.56; O 0.60 1.72 -2.87; O -1.84 1.42 2.48", "imaginary_wavenumber_cm⁻¹": 64}, "end": {"metals_about_the_emptied_site": "InGaZn"}, "end_over_the_start_eV": {"r²SCAN": -0.69, "HSE06": -0.73, "DD-PBE0": -0.77, "HISS": -0.9, "HSE06, relaxed": -0.7}, "barrier_eV": {"r²SCAN": 0.39, "HSE06": 0.34, "DD-PBE0": 0.31, "HISS": 0.24, "HSE06, relaxed": 0.35}, "barrier's_range_across_methods": {"eV": 0.15, "percent_of_their_mean": 47}, "zero-point_change_eV": 0.03, "rates": {"100 °C": {"prefactor_THz": 0.37, "log10_of_the_rate_per_second": {"r²SCAN": 6.3, "HSE06": 7.0, "DD-PBE0": 7.3, "HISS": 8.3, "HSE06, relaxed": 6.8}, "range_in_decades": 2.1}, "250 °C": {"prefactor_THz": 0.46, "log10_of_the_rate_per_second": {"r²SCAN": 7.9, "HSE06": 8.4, "DD-PBE0": 8.7, "HISS": 9.4, "HSE06, relaxed": 8.3}, "range_in_decades": 1.5}, "400 °C": {"prefactor_THz": 0.5, "log10_of_the_rate_per_second": {"r²SCAN": 8.8, "HSE06": 9.2, "DD-PBE0": 9.4, "HISS": 9.9, "HSE06, relaxed": 9.1}, "range_in_decades": 1.1}}}, {"hop": "the vacancy moves", "saddles_on_the_way": 2, "at_the_highest": "a rearrangement on the way", "film's_change": {"furthest_move": "O by 1.78 Å", "move_over_0.5_Å": "7 O, 1 Zn, 3 Ga and 2 In", "bonds_broken": "3 In–O, 4 Ga–O and 3 Zn–O", "bonds_made": "4 In–O, 1 Ga–O and 3 Zn–O"}, "saddle": {"its_unstable_mode_moves_most": "Ga", "moving_O's_metals": "Ga at 1.95 Å (4 O), Zn at 2.08 Å (4 O), In at 2.23 Å (5 O)", "atoms_within_3.5_Å_of_the_moving_O_xyz": "O 0.00 0.00 0.00; Ga -1.77 -0.04 0.81; Zn 0.85 0.68 1.77; In 1.44 -1.45 -0.90; Ga -0.12 1.48 -2.13; O -1.58 1.64 1.56; O 0.04 -2.89 -0.34; O 2.86 0.29 -0.78; O 0.57 2.78 -1.11; O -1.89 1.25 -2.16; O 1.23 2.58 1.54; O -1.86 -1.14 2.43; O -3.33 -0.39 -0.06; In 2.46 2.34 -0.31", "imaginary_wavenumber_cm⁻¹": 81}, "end": {"metals_about_the_emptied_site": "Ga3"}, "end_over_the_start_eV": {"r²SCAN": 0.35, "HSE06": 0.34, "DD-PBE0": 0.32, "HISS": 0.18, "HSE06, relaxed": 0.37}, "barrier_eV": {"r²SCAN": 0.61, "HSE06": 0.67, "DD-PBE0": 0.68, "HISS": 0.66, "HSE06, relaxed": 0.69}, "barrier's_range_across_methods": {"eV": 0.08, "percent_of_their_mean": 12}, "zero-point_change_eV": -0.03, "rates": {"100 °C": {"prefactor_THz": 5.3, "log10_of_the_rate_per_second": {"r²SCAN": 4.5, "HSE06": 3.7, "DD-PBE0": 3.5, "HISS": 3.8, "HSE06, relaxed": 3.4}, "range_in_decades": 1.1}, "250 °C": {"prefactor_THz": 5.1, "log10_of_the_rate_per_second": {"r²SCAN": 6.8, "HSE06": 6.2, "DD-PBE0": 6.2, "HISS": 6.3, "HSE06, relaxed": 6.1}, "range_in_decades": 0.8}, "400 °C": {"prefactor_THz": 5.1, "log10_of_the_rate_per_second": {"r²SCAN": 8.1, "HSE06": 7.7, "DD-PBE0": 7.6, "HISS": 7.8, "HSE06, relaxed": 7.6}, "range_in_decades": 0.6}}}]}, {"charge": "0", "start": {"vacant_O_site_in_the_perfect_film": {"its_metals_(and_how_many_O_each_has)": "Ga at 1.84 Å (4 O), Ga at 1.87 Å (5 O), In at 2.07 Å (5 O)", "Bader_charge_e": -1.32, "electron's_potential_energy_over_the_mean_at_O_eV": -0.47}, "trapped_electrons": {"of_the_highest_filled_level": "Ga with 3 O has 20% (and gains 0.61 e), In with 3 O has 19% (and gains 0.60 e)", "closest_of_those_metals": "Ga–In at 2.69 Å, against 3.33 in the perfect film"}}, "search": "14 relaxations at neighbouring places, 32 NEBs and 28 saddles", "ionising": "It can give electrons to the conduction band. In r²SCAN the lowest such way found has its top 1.54 eV over the start. That is only an upper bound, and has no rate, since the band lies well over its true edge at this k-point. That way is lower than any hop that was found at this charge, so in r²SCAN it would probably ionise first.", "hops": [{"hop": "the vacancy moves", "saddles_on_the_way": 3, "film's_change": {"furthest_move": "O by 3.39 Å", "move_over_0.5_Å": "9 O, 1 Zn, 4 Ga and 2 In", "bonds_broken": "6 In–O, 4 Ga–O and 2 Zn–O", "bonds_made": "1 In–O, 4 Ga–O and 1 Zn–O"}, "saddle": {"its_unstable_mode_moves_most": "O", "moving_O's_metals": "Ga at 2.14 Å (4 O), In at 2.16 Å (4 O), In at 2.21 Å (5 O), In at 2.43 Å (6 O)", "atoms_within_3.5_Å_of_the_moving_O_xyz": "O 0.00 0.00 0.00; Ga -1.86 0.71 -0.78; In -1.02 -1.83 0.52; In 0.25 1.93 1.04; In 2.30 0.23 -0.76; O 1.35 2.25 -0.78; O -1.67 2.28 0.24; O -2.26 -0.62 1.83; O 0.68 -2.48 1.58; O 1.22 -0.22 -2.76; O -1.35 1.38 -2.48; O 3.15 -0.85 0.96; Zn -1.21 0.14 3.25", "imaginary_wavenumber_cm⁻¹": 200}, "end": {"trapped_electrons": {"of_the_highest_filled_level": "In with 4 O has 25% (and gains 0.82 e), In with 5 O has 6% (and gains 0.18 e)", "closest_of_those_metals": "In–In at 3.05 Å, against 3.26 in the perfect film"}, "metals_about_the_emptied_site": "In4"}, "end_over_the_start_eV": {"r²SCAN": 0.39, "HSE06": 0.23, "DD-PBE0": 0.23, "HISS": 0.24, "HSE06, relaxed": 0.21}, "barrier_eV": {"r²SCAN": 2.03, "HSE06": 2.26, "DD-PBE0": 2.46, "HISS": 2.92, "HSE06, relaxed": 2.22}, "barrier's_range_across_methods": {"eV": 0.89, "percent_of_their_mean": 37}, "zero-point_change_eV": -0.12, "rates": {"100 °C": {"prefactor_THz": 99000.0, "log10_of_the_rate_per_second": {"DD-PBE0": -16.3}}, "250 °C": {"prefactor_THz": 69000.0, "log10_of_the_rate_per_second": {"DD-PBE0": -6.9}}, "400 °C": {"prefactor_THz": 59000.0, "log10_of_the_rate_per_second": {"DD-PBE0": -1.7}}}, "notes": ["At the saddle, in r²SCAN, HSE06, HISS and relaxed HSE06, the highest filled level lies over the conduction edge or within 0.3 eV of it, so in a larger cell the band may take its electrons.", "Its prefactor is unusually large, as the modes are much softer at the saddle. The harmonic rate may be too high, or another of its saddles may limit it."]}]}], "note_on_the_runs": "A run of rough relaxations has up to four, with the time of all and the steps of the longest.", "run_times": ["rough r²SCAN relaxations of a search, in our DFT code, 8 runs (173 atoms): 101 to 1,158 s each on 4 vCPUs (AMD EPYC, Intel Xeon).", "rough r²SCAN bands, with their saddles and descents, in our DFT code, 33 runs (173 atoms): 120 to 5,287 s each on 8 vCPUs (AMD EPYC, Intel Xeon).", "rough r²SCAN bands, with their saddles and descents, in our DFT code, 26 runs (173 atoms): 200 to 4,336 s each on 4 vCPUs (AMD EPYC, Intel Xeon).", "r²SCAN saddle search and single point, in our DFT code, 5 runs (173 atoms): 239 to 1,141 s each on 8 vCPUs (AMD EPYC, Intel Xeon).", "single points in HSE06, DD-PBE0, HISS, with the search for lower states, in our DFT code, 8 runs (173 atoms): 40 to 143 s each on one H100.", "HSE06 saddle search and single point, in our DFT code, 4 runs (173 atoms): 34 to 76 s each on one H100.", "r²SCAN relaxation and single point, in our DFT code, 4 runs (173 atoms): 174 to 663 s each on 8 vCPUs (AMD EPYC, Intel Xeon).", "HSE06 relaxation and single point, in our DFT code, 4 runs (173 atoms): 24 to 32 s each on one H100.", "the whole cell's rough r²SCAN force constants, by finite differences, in our DFT code, 6 runs (173 atoms): 188 to 219 s each on one H100."]}